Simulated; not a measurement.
{"formula": "Pd2RhS4", "space_group": "Imma", "property": "plasma frequency and Fermi velocity", "method": {"name": "r²SCAN", "program": "The DFT code and BoltzTraP2 26.3.1", "known_error": "In our tests on 28 metals, its plasma frequencies missed the measured ones by 13% in the median and were mostly too high, most of all in the magnets Fe and FeSn, at 1.7 and 2.6 times the measured."}, "notes": ["BoltzTraP2 interpolated the bands from 171 irreducible k-points. The sums over the Fermi surface are at 300 K, without spin–orbit coupling. The plasma frequency is Drude's, unscreened. All electrons are taken to have one mean free path λ, which isn't calculated. Correlations that make electrons heavier are left out."], "values": {"plasma_frequency_eV": 2.52, "rms_fermi_velocity_1e5_m_per_s": 2.7, "resistivity_times_mean_free_path_1e-16_ohm_m2": 22.4, "lowest_plasma_frequency_eV": 2.37, "highest_plasma_frequency_eV": 2.73, "resistivity_times_mean_free_path_along_best_axis_1e-16_ohm_m2": 18.7, "resistivity_times_mean_free_path_along_worst_axis_1e-16_ohm_m2": 26.6}, "structure": {"cell": {"a": 7.02, "b": 7.088, "c": 9.959}, "sites": [["Pd", "4a", 0, 0, 0], ["Pd", "4e", 0, 0.25, 0.6268], ["Rh", "4c", 0.25, 0.25, 0.25], ["S", "8h", 0, 0.0256, 0.2413], ["S", "8i", 0.2322, 0.25, 0.0122]], "relaxed_in": "r²SCAN", "starting_structure": "a guess, made by putting other elements into another crystal's structure, and relaxing or resizing it with learned potentials"}, "ground_state": {"method": "r²SCAN", "program": "dft", "energy_above_hull_meV_per_atom": 69, "magnetic_order": "none"}, "notes_on_the_results": {"notes": ["The plasma frequency is 2.73 eV along a, 2.44 along c and 2.37 along b, with a root mean square of 2.52. On their own k-mesh, these sums have 0.59 states per eV and atom at the Fermi level.", "The resistivity times λ is 18.7 × 10⁻¹⁶ Ω m² along a, 23.1 along c and 26.6 along b, with a harmonic mean of 22.4."]}, "run_times": {"this_property": ["r²SCAN single point with band energies, 3 runs (14 atoms, 192 k-points): from 10 s (bands at 58 k-points) to 20 s (bands at 320 k-points) on 16 vCPUs (AMD EPYC), summing to 48 s.", "BoltzTraP2, band interpolation and Boltzmann transport, 2 runs (14 atoms, 5 bands): 2 s (58 irreducible k-points) and 3 s (171 irreducible k-points) on 4 vCPUs (Intel Xeon).", "Together these used 13 vCPU-minutes."]}}